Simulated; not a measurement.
{"property": "cleavage", "host": "Si", "host_structure": "diamond-cubic", "plane": "(1 1 0)", "series": ["The cleavage of diamond-cubic Si", "The cleavage of diamond-cubic crystals on (1 1 0)"], "definition": "The work of separation is the energy to part the crystal at a cut, per unit area, and so is the sum of the two new faces' energies. The rigid one moves the two sides apart with no atom relaxed, and the traction is its slope with the opening. The cut is the one with the lowest relaxed work that was found in the plane's own cell, and the lowest work also counts any wider cell that was searched. Griffith's toughness is the stress intensity at which a sharp mode-I crack on this plane releases the lowest work, by anisotropic elasticity in plane strain. It is given as a range over the directions of the crack's front. It leaves out lattice trapping and plastic flow, so a ductile metal's real toughness is far higher. The z axis is the plane's normal, so a slab's upper face is (1 1 0).", "method": "r²SCAN in VASP 6.6.1 (a patched build), on 20 atoms that are 19.2 Å thick, in a cell of 3.85 × 5.44 Å, with about 12.5 Å of vacuum once they're apart. The learned potential PET-MAD ranked 2 cuts of the plane's own cell, and searched the lowest for other forms, in 64 relaxations from shakes and bursts of heat. It searched 3 doubled cells and the 2×2 one likewise, for reconstructions and stepped cuts, in 3938 more. r²SCAN then relaxed the starts that are listed, and every value and structure here is DFT's. No atom was added or removed, and a reconstruction of a longer period would be missed. Proposed forms in which a layer peels off, or a whole dense plane of a clean face slides onto other sites, were left out, since in a metastable crystal they begin another phase. The slab's middle, with 4 of its atoms, was held as in the crystal. The rest was relaxed on 32 k-points, and the energy is on 64 k-points, with Gaussian smearing of 0.1 eV and, where its faces differ, a dipole correction. A relaxation had that only if the slab has a gap and its two vacuum levels differ by over 1 eV. The closed cell has the same points in the plane, and its cut was opened by lengthening its third vector, with fewer points along that as it opens. All values are from plane waves to 600 eV and the PAW dataset Si. Stresses were corrected for the basis's Pulay stress. Moments, parallel on each face, were tried on the atoms that lose bonds, in the rigid cut and in any low slab with a gap under 0.6 eV. A magnetic state is given if it's over 4 meV lower, so where moments are just setting in, a traction can be too high by a few per cent of the peak. PBEsol and r²SCAN+rVV10 repeated the key energies, and the traction at r²SCAN's peak, as single points on its structures, strained to their own lattices, but for r²SCAN+rVV10, which is on r²SCAN's. HSE06 repeated the relaxed work on the unstrained structures and 12 k-points, with r²SCAN's change to the finer mesh added. The other functionals had the starting moments of r²SCAN's magnetic states, and tried no others. Bader's charges are from critic2. Its grid moves them by up to 0.07 e among the perfect crystal's like atoms, whose mean is given. In Si's buckled faces they make the raised atoms positive, though those are usually held to take the electrons, so they aren't a measure of how the dangling bonds are filled. Neighbours are listed out to 2.87 Å, or to 1.22 times the nearest one's distance if that is more, and gaps are those on the k-mesh. There is no spin–orbit coupling, zero-point motion or temperature.", "known_errors": "On the cases calculated so far, the main method missed its check against published measurements, most of them taken from abstracts or at second hand: Griffith's toughness was off by 31% (0.18 MPa√m) at the median of 37 measured planes of brittle crystals, and too low in 25, and the order was right in 92% of the pairs whose measurements differ by over 30%. The plane of lowest toughness was one that is seen to cleave most readily in 36 of 47 crystals. In a sample of planes, a finer k-mesh or a thicker slab moved the work by under 1%, but by 3% where a face reconstructs deeply. Single points in a second code, our DFT code, on the same structures gave most works within 2%, and all within about 4%. With dispersion a slab still attracts its images: twice the vacuum raised such functionals' works by up to 0.013 J/m², which is 3% of a layered crystal's. A harder search of the wider cells was then added wherever a wider form competes, except in metallic elements, but such a plane may have a still lower one. The traction is that of the cut of the lowest rigid work, and on the learned potential another cut's peak is over 10% lower in 4% of planes.", "doubts": ["Some of these results are doubtful; see the notes after them."], "rigid_work_of_separation_J_per_m2": {"r2SCAN": 3.9, "PBEsol": 3.89, "r2SCAN+rVV10": 4.17}, "relaxed_work_of_separation_J_per_m2": {"r2SCAN": 3.47, "PBEsol": 3.22, "r2SCAN+rVV10": 3.73, "HSE06": 3.47}, "relaxed_work_of_separation_in_a_wider_cell_J_per_m2": {"r2SCAN": 3.4, "PBEsol": 3.06, "r2SCAN+rVV10": 3.66, "HSE06": 3.37}, "agreement_on_the_lowest_work": "The methods span 0.6 J/m², or 18% of their mean size.", "peak_traction_GPa": {"r2SCAN": 25.6, "PBEsol": 24.4, "r2SCAN+rVV10": 26.1}, "agreement_on_the_traction": "The methods span 1.7 GPa, or 7% of their mean size.", "opening_at_the_peak_r2SCAN_ang": 0.72, "Griffith_toughness_r2SCAN_MPa_sqrt_m": [0.76, 0.8], "stiffness_along_the_normal_r2SCAN_GPa": 198, "cut": {"bonds_broken_in_the_cell": "2 Si–Si of 2.36 Å", "outermost_atoms": "2 Si on both faces", "gap_between_its_atomic_planes_ang": 1.92, "bonds_broken_per_nm2": 9.6, "rigid_work_per_broken_bond_r2SCAN_eV": 2.55}, "perfect_crystal_r2SCAN": {"space_group": "Fd-3m (227)", "conventional_cell_to_which_the_indices_refer": {"a_ang": 5.44}, "gap_eV": 0.8, "atoms": [{"element": "Si", "neighbours_ang": "4 Si at 2.356", "bader_charge_e": 0.0}]}, "rigid_opening_r2SCAN": {"columns": ["opening_ang", "energy_J_per_m2", "traction_GPa", "gap_eV", "largest_moment_muB"], "rows": ["0 | 0.0 | 0.0 | 0.82 | –", "0.15 | 0.095 | 11.8 | 0.79 | –", "0.3 | 0.331 | 19.1 | 0.75 | –", "0.45 | 0.652 | 23.3 | 0.71 | –", "0.6 | 1.018 | 25.2 | 0.61 | –", "0.72 | 1.324 | 25.6 | 0.51 | –", "0.8 | 1.528 | 25.5 | 0.43 | –", "1.05 | 2.147 | 23.6 | 0.18 | –", "1.4 | 2.893 | 18.4 | 0.0 | –", "1.9 | 3.52 | 7.13 | 0.0 | 0.2", "2.6 | 3.798 | 1.71 | 0.0 | 0.23", "3.6 | 3.878 | 0.28 | 0.0 | 0.24", "apart | 3.899 | – | 0.0 | 0.24"]}, "starts_on_the_coarser_mesh_r2SCAN": [{"start": "the rigid cut", "work_J_per_m2": 3.95}, {"start": "the rigid cut", "cut": {"bonds_broken_in_the_cell": "4 Si–Si of 2.36 Å", "outermost_atoms": "1 Si on both faces", "shape": "it shares one atomic plane's atoms between the sides"}, "work_J_per_m2": 4.39}, {"start": "the potential's lowest", "work_J_per_m2": 3.47, "ended": "as the one given"}, {"start": "a shake of the best", "work_J_per_m2": 3.47}, {"start": "the potential's lowest", "cells": 4, "cut": "another, which is stepped", "work_J_per_m2": 3.4, "ended": "as the one given"}, {"start": "the potential's lowest", "cells": 2, "work_J_per_m2": 3.47}, {"start": "a shake of the best", "cells": 4, "cut": "another, which is stepped", "work_J_per_m2": 3.4}], "relaxed_slab_r2SCAN": {"slab_gap_eV": 0.0, "work_function_eV": 5.17, "outermost_atoms_of_either_face": [{"element": "Si", "depth_ang": 0.0, "moved_outwards_ang": 0.19, "moved_sideways_ang": 0.14, "neighbours_ang": "2 Si at 2.328, 1 Si at 2.376", "bader_charge_e": 0.29}, {"element": "Si", "depth_ang": 0.7, "moved_outwards_ang": -0.51, "moved_sideways_ang": 0.39, "neighbours_ang": "1 Si at 2.303, 2 Si at 2.328", "bader_charge_e": -0.29}, {"element": "Si", "depth_ang": 2.06, "moved_outwards_ang": 0.05, "moved_sideways_ang": 0.04, "neighbours_ang": "2 Si at 2.347, 1 Si at 2.362, 1 Si at 2.376", "bader_charge_e": 0.08}, {"element": "Si", "depth_ang": 2.13, "moved_outwards_ang": -0.02, "moved_sideways_ang": 0.05, "neighbours_ang": "1 Si at 2.303, 2 Si at 2.347, 1 Si at 2.379", "bader_charge_e": -0.04}], "structure": {"cell_ang": [[3.847, 0.0, 0.0], [0.0, 5.44, 0.0], [0.0, 0.0, 29.8]], "atoms_ang": ["Si 3.845 5.835 6.764", "Si 1.922 1.501 6.059", "Si 5.768 8.125 8.119", "Si 3.845 4.027 8.192", "Si 7.692 10.883 10.104", "Si 5.768 6.805 10.079", "Si 9.615 13.595 12.012", "Si 7.692 9.513 12.027", "Si 11.538 16.322 13.943", "Si 9.615 12.242 13.943", "Si 13.462 19.042 15.866", "Si 11.538 14.962 15.866", "Si 15.385 21.770 17.782", "Si 13.462 17.689 17.797", "Si 17.308 24.478 19.730", "Si 15.385 20.401 19.705", "Si 19.232 27.257 21.617", "Si 17.308 23.159 21.689", "Si 21.155 29.783 23.750", "Si 19.232 25.449 23.045"]}}, "slab_in_the_wider_cell_r2SCAN": {"cell": "7.69 × 10.88 Å", "sort": "a stepped cut, which shares the atoms otherwise between the sides", "slab_gap_eV": 0.44, "ionisation_energy_of_the_highest_filled_level_which_may_be_a_surface_state_eV": 4.94, "outermost_atoms_of_the_upper_face": [{"element": "Si", "depth_ang": 0.0, "neighbours_ang": "1 Si at 2.293, 1 Si at 2.383, 1 Si at 2.552", "bader_charge_e": 0.18}, {"element": "Si", "depth_ang": 0.43, "neighbours_ang": "1 Si at 2.293, 1 Si at 2.338, 1 Si at 2.550", "bader_charge_e": -0.25}, {"element": "Si", "depth_ang": 0.44, "neighbours_ang": "1 Si at 2.293, 1 Si at 2.335, 1 Si at 2.553", "bader_charge_e": -0.25}, {"element": "Si", "depth_ang": 1.28, "neighbours_ang": "2 Si at 2.442, 1 Si at 2.463, 1 Si at 2.550", "bader_charge_e": 0.03}, {"element": "Si", "depth_ang": 1.29, "neighbours_ang": "2 Si at 2.441, 1 Si at 2.463, 1 Si at 2.553", "bader_charge_e": 0.02}], "outermost_atoms_of_the_lower_face": [{"element": "Si", "depth_ang": 0.0, "neighbours_ang": "1 Si at 2.295, 1 Si at 2.382, 1 Si at 2.551", "bader_charge_e": 0.18}, {"element": "Si", "depth_ang": 0.01, "neighbours_ang": "1 Si at 2.290, 1 Si at 2.380, 1 Si at 2.549", "bader_charge_e": 0.15}, {"element": "Si", "depth_ang": 0.42, "neighbours_ang": "1 Si at 2.290, 1 Si at 2.338, 1 Si at 2.549", "bader_charge_e": -0.23}, {"element": "Si", "depth_ang": 0.44, "neighbours_ang": "1 Si at 2.295, 1 Si at 2.338, 1 Si at 2.551", "bader_charge_e": -0.23}, {"element": "Si", "depth_ang": 1.29, "neighbours_ang": "2 Si at 2.443, 1 Si at 2.464, 1 Si at 2.549", "bader_charge_e": 0.03}], "structure": {"cell_ang": [[7.693, 0.0, 0.0], [0.0, 10.88, 0.0], [0.0, 0.0, 31.7]], "atoms_ang": ["Si 3.562 6.091 6.770", "Si 1.888 0.757 7.193", "Si 4.138 11.529 6.756", "Si 4.250 9.626 8.185", "Si 10.211 7.998 8.100", "Si 7.036 4.134 8.041", "Si 9.149 13.749 8.097", "Si 5.813 6.198 7.179", "Si 6.234 8.306 8.097", "Si 3.443 4.183 8.187", "Si 5.175 13.434 8.098", "Si 5.764 12.218 10.073", "Si 11.561 10.871 10.155", "Si 9.623 6.778 10.073", "Si 11.521 16.312 10.155", "Si 8.347 9.573 8.042", "Si 7.775 10.848 10.045", "Si 5.786 6.867 10.070", "Si 7.612 16.289 10.044", "Si 7.716 14.968 12.004", "Si 13.508 13.584 12.006", "Si 11.498 9.510 12.047", "Si 13.436 19.059 12.027", "Si 9.602 12.305 10.069", "Si 9.643 13.618 12.026", "Si 7.670 9.528 12.004", "Si 9.572 19.024 12.007", "Si 9.617 17.680 13.943", "Si 15.387 16.320 13.943", "Si 13.463 12.240 13.943", "Si 15.387 21.760 13.943", "Si 11.582 14.950 12.047", "Si 11.540 16.320 13.943", "Si 9.617 12.240 13.943", "Si 11.540 21.760 13.943", "Si 11.540 20.400 15.867", "Si 17.310 19.040 15.867", "Si 15.387 14.960 15.867", "Si 17.310 24.480 15.867", "Si 13.463 17.680 13.943", "Si 13.463 19.040 15.867", "Si 11.540 14.960 15.867", "Si 13.463 24.480 15.867", "Si 13.463 23.120 17.790", "Si 19.233 21.760 17.790", "Si 17.310 17.680 17.790", "Si 19.233 27.200 17.790", "Si 15.387 20.400 15.867", "Si 15.387 21.760 17.790", "Si 13.463 17.680 17.790", "Si 15.387 27.200 17.790", "Si 15.363 25.848 19.730", "Si 21.129 24.499 19.708", "Si 19.275 20.389 19.685", "Si 21.201 29.904 19.727", "Si 17.310 23.120 17.790", "Si 17.265 24.464 19.727", "Si 15.409 20.407 19.728", "Si 17.336 29.938 19.707", "Si 17.295 28.625 21.664", "Si 23.162 27.169 21.690", "Si 21.171 23.183 21.664", "Si 22.999 32.608 21.688", "Si 19.190 25.830 19.686", "Si 19.253 27.192 21.579", "Si 17.316 23.098 21.660", "Si 19.212 32.630 21.578", "Si 18.829 31.385 23.548", "Si 24.538 30.068 23.637", "Si 23.736 25.894 23.693", "Si 25.598 35.196 23.634", "Si 21.151 28.538 21.661", "Si 20.561 29.757 23.635", "Si 19.635 25.945 23.547", "Si 21.623 35.512 23.637", "Si 21.189 33.400 24.535", "Si 26.635 33.290 24.976", "Si 24.968 27.958 24.546", "Si 27.219 38.729 24.974", "Si 22.425 31.333 23.689"]}}, "notes_on_the_results": {"doubts": ["Even in the plane's own cell, the clean faces are a reconstruction that the search found, and which may need heat to form. Relaxed as they were cut, their work without spin is 0.48 J/m², or 14%, higher.", "The grid moves Bader's charges by up to 0.06 e among a slab's like atoms, so their mean is given, and a smaller charge means nothing."]}, "run_times": ["r²SCAN relaxation of the crystal, in VASP (2 atoms): 70 s on 16 vCPUs (AMD EPYC).", "a search of cuts and their faces on the learned potential PET-MAD (20 atoms): 159 s on 16 vCPUs (AMD EPYC).", "r²SCAN relaxation of a slab, in VASP, 3 runs (20 atoms): 298 to 1,473 s each on 16 vCPUs (AMD EPYC).", "r²SCAN trial of moments, in VASP, 4 runs (20 atoms): 328 to 2,244 s each on 16 vCPUs (AMD EPYC).", "r²SCAN relaxation of a slab, from a shake, in VASP (20 atoms): 418 s on 16 vCPUs (AMD EPYC).", "r²SCAN single point of a slab, in VASP, 5 runs (20 atoms): 90 to 690 s each on 16 vCPUs (AMD EPYC, Intel Xeon).", "r²SCAN single point of the closed cell, in VASP, 2 runs (20 atoms): 40 to 152 s each on 16 vCPUs (AMD EPYC).", "r²SCAN single point of a partly opened cut, in VASP, 11 runs (20 atoms): 148 to 968 s each on 16 vCPUs (AMD EPYC, Intel Xeon).", "PBEsol relaxation of the crystal, in VASP (2 atoms): 32 s on 16 vCPUs (AMD EPYC).", "PBEsol single point of the closed cell, in VASP (20 atoms): 66 s on 16 vCPUs (AMD EPYC).", "PBEsol single point of a slab, in VASP, 3 runs (20 atoms): 99 to 277 s each on 16 vCPUs (AMD EPYC).", "PBEsol single point of a partly opened cut, in VASP (20 atoms): 116 s on 16 vCPUs (AMD EPYC).", "r²SCAN+rVV10 single point of the closed cell, in VASP (20 atoms): 162 s on 16 vCPUs (AMD EPYC).", "r²SCAN+rVV10 single point of a slab, in VASP, 2 runs (20 atoms): 222 to 503 s each on 16 vCPUs (AMD EPYC).", "r²SCAN+rVV10 single point of a partly opened cut, in VASP (20 atoms): 244 s on 16 vCPUs (AMD EPYC).", "HSE06 single point of the closed cell, in VASP (20 atoms): 457 s on 32 vCPUs (AMD EPYC).", "HSE06 single point of a slab, in VASP, 3 runs (20 to 80 atoms): 491 to 4,382 s each on 32 vCPUs (AMD EPYC).", "a search of faces in a wider cell on the learned potential PET-MAD, 8 runs (40 to 80 atoms): 938 to 7,276 s each on 16 vCPUs (AMD EPYC).", "r²SCAN relaxation of a slab, in VASP, 3 runs (40 to 80 atoms): 229 to 5,262 s each on 32 vCPUs (AMD EPYC).", "r²SCAN trial of moments, in VASP, 3 runs (40 to 80 atoms): 532 to 2,038 s each on 32 vCPUs (AMD EPYC, Intel Xeon).", "r²SCAN relaxation of a slab, from a shake, in VASP, 2 runs (40 to 80 atoms): 592 to 2,851 s each on 32 vCPUs (AMD EPYC).", "r²SCAN single point of a slab, in VASP, 4 runs (80 atoms): 427 to 3,886 s each on 32 vCPUs (AMD EPYC, Intel Xeon).", "PBEsol single point of a slab, in VASP, 2 runs (80 atoms): 855 to 1,138 s each on 32 vCPUs (AMD EPYC).", "r²SCAN+rVV10 single point of a slab, in VASP, 2 runs (80 atoms): 1,399 to 1,408 s each on 32 vCPUs (AMD EPYC, Intel Xeon).", "r²SCAN phonons and stiffness of the unstrained crystal, in VASP (32 atoms): 748 s on 32 vCPUs (AMD EPYC)."]}